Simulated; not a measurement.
{"material": "Cmcm CrB(111) on R-3m NaTmS₂(0001)", "family": "metals on semiconductors and insulators", "design": {"substrate": "NaTmS2", "film": "CrB", "fit": 1}, "method": "One abrupt interface between two stoichiometric slabs in vacuum, at 0 K, with the film strained to the substrate. Indices are on the axes of each space group's standard setting. Each crystal was relaxed beforehand in r²SCAN+rVV10 in VASP. The learned potential PET-MAD ranked its faces and endings, and with D3 chose the arrangement, and but for magnetic metals and some other magnets set the film's thinning and inner displacements and each slab's far face, which DFT holds as they are. r²SCAN+rVV10 in our DFT code (PAW, 480 eV, dipole correction) relaxed up to 6 Å on each side of the interface, and the same atoms of each slab alone, for up to three pairs of endings. The values are those of the pair with the highest work of separation less the cost of its two cuts, which is the potential's less what the bare slabs gain in DFT. Band edges are those of the unstrained bulk crystals in HSE06, plus any spin–orbit shift from r²SCAN in VASP, lined up by the atoms' potentials in each slab's middle, and followed to the interface along any field there.", "check_against_measurements": {"summary": "The barriers were compared with published measurements on 249 pairs, whatever face was measured and with a pair's two barriers related by its measured gap, and were 0.45 eV off for electrons and 0.53 for holes (root mean square), with the largest misses on wide gaps. Their differences between two substrates under one metal beat predicting none, though for electrons only narrowly without the gaps of over 5 eV, but those between two metals on one substrate didn't: they were 0.44 eV off against 0.38, though 70% of those measured at 0.2 eV or more had the right sign. The works were compared with those of 62 pairs, mostly from liquid drops on ceramics or glass and then raised by 28% (the median by which the solid metals' calculated surface energies exceed their liquids' measured surface tensions), and were 0.76 J/m² too high on average, most of all on nitrides, SiC and diamond, and their differences were worse than predicting none (1.04 against 0.54 J/m²). The dipole is unchecked. Where two metals' barriers were calculated to differ by 0.65 eV or more, the measured difference was typically a third of that, so a ranking of metals is the calculation's, and may not hold in real contacts. The 25 electron barriers that were calculated at 0.6 eV or less, with 1.5 eV or more for holes, were 0.5 eV too low on average. About a fifth of the library was added after this comparison: most of its magnets, ordered alloys and semimetals, every crystal of over 24 atoms, and those with Pr, Nd or a noble gas. Eleven electron barriers with those metals, seven of them Cr's, were then 0.77 eV off, or 0.43 without Cr on BN, which was 2.2 eV too low. Three more were stopped unfinished.", "properties": {"electron barrier": {"bar": "missed, with an error in a change of substrate of 0.63 eV, against a bar of 0.40 and 1.31 for predicting no change", "least_change_taken_as_resolved": "0.65 eV"}, "hole barrier": {"bar": "missed, with an error in a change of substrate of 0.80 eV, against a bar of 0.40 and 1.71 for predicting no change", "least_change_taken_as_resolved": "0.8 eV"}}, "failed": {"a barrier's change between two metals on one substrate": "an error of 0.44 eV, against a bar of 0.40 and 0.38 for predicting no change", "work of separation": "an error in a change of 1.04 J/m², against a bar of 0.45 and 0.54 for predicting no change"}}, "known_limit": "Against measurements of liquid metals on crystals with a gap, this method's works of separation did worse than predicting no change. They are those of ideal, clean faces, and can be many times the measured ones, above all on diamond, SiC and nitrides. Where our DFT code holds a lanthanide's 4f shell in the core, it uses pslibrary's PAW files with an added f projector. That projector was set by agreement with VASP, so a repeat in VASP isn't wholly independent.", "warnings": ["The 4f electrons of Tm are held in the core, as for a trivalent atom, by pslibrary's PAW files with an added f projector that was set by agreement with VASP.", "Nothing tests how far the two crystals would react in time, or whether this interface could be grown. Other faces, endings or oxygen contents can give very different values."], "caution": "Some of these results are doubtful; see the notes after them.", "substrate": {"formula": "NaTmS2", "space_group": "R-3m", "lattice_lengths_A": [3.896, 3.896, 19.649], "face": "(0001)", "cells_in_the_ending": 2, "outer_planes_before_relaxing": "Na, S₂ at 1.8 Å", "on_the_relaxed_bare_face": "each element's outermost atom lies at a depth of 0.0 Å for Na, 1.4 Å for S and 2.9 Å for Tm", "hse06_gap_eV": 3.17, "r2scan_rvv10_gap_without_spin_orbit_coupling_eV": 2.67, "spin_orbit_coupling_included": true, "bare_ionisation_energy_eV": 3.58, "bare_electron_affinity_eV": 0.41}, "film": {"formula": "CrB", "space_group": "Cmcm", "lattice_lengths_A": [2.905, 7.79, 2.899], "face": "(111)", "cells_in_the_ending": 1, "outer_planes_before_relaxing": "CrB, CrB at 0.7 Å, CrB at 2.1 Å, CrB at 2.6 Å", "on_the_relaxed_bare_face": "each element's outermost atom lies at a depth of 0.0 Å for B and 0.3 Å for Cr", "note": "The lattice lengths are the unstrained crystal's, and the bare levels the strained film's.", "bare_work_function_eV": 5.12}, "fit": "6 cells of CrB(111) on 8 of NaTmS₂(0001), with [3-1-2] along [1-100], in 105.2 Å² and 240 atoms; the film is strained by +3.8% and +2.1% in the plane and −0.7% along its normal", "values": {"electron_barrier_eV": 2.81, "hole_barrier_eV": 0.35, "work_of_separation_J_per_m2": 0.46, "shortest_distance_across_A": 2.62, "interface_dipole_eV": 1.89}, "standard_errors": {}, "definitions": {"electron_barrier_eV": "The substrate's conduction edge less the Fermi level.", "hole_barrier_eV": "The Fermi level less the substrate's valence edge.", "work_of_separation_J_per_m2": "The energy to part the interface into two relaxed slabs, with the film still strained.", "shortest_distance_across_A": "The shortest distance between an atom of the substrate and one of the film.", "interface_dipole_eV": "How far joining raises the film's levels against the substrate's, from where a common vacuum level puts them."}, "search": ["the learned potential PET-MAD, with D3's dispersion, relaxed 32 placings, and has a work of separation of 0.60 J/m² for this one", "NaTmS₂(0001) is made neutral by a partly filled outer plane, and ends, before relaxing and in 2 cells of its face, in Na, S₂ at 1.8 Å", "CrB ends, before relaxing and in one cell of its face, in CrB, CrB at 0.7 Å, CrB at 2.1 Å, CrB at 2.6 Å", "the potential has no spin, and was given Y in place of Tm"], "other_endings": [], "bonding": "shortest distance across 2.62 Å (B–Na, the film's atom first); contacts within 1.17 times their covalent radii and 0.7 Å of both atoms' shortest: B–Na 2.9 per nm² at 2.62–2.89 Å, Cr–Na 6.7 per nm² at 2.96–3.53 Å", "structure": {"cell_A": [[-5.844, -3.374, 0.0], [7.792, -13.496, 0.0], [0.0, 0.0, 46.08]], "symbols": "Na S S Tm Tm S S Na Na S S Tm Tm S S Na Na S S Tm Tm S S Na Na S S Tm Tm S S Na Na S S Tm Tm S S Na Na S S Tm Tm S S Na Na S S Tm Tm S S Na Na S S Tm Tm S S Na Na S S Tm Tm S S Na Na S S Tm Tm S S Na Na S S Tm Tm S S Na Na S S Tm Tm S S Na B Cr Cr B B Cr Cr B B Cr Cr B B Cr Cr B B Cr Cr B B Cr Cr B B Cr Cr B B Cr Cr B B Cr Cr B B Cr Cr B B Cr Cr B B Cr Cr B B Cr Cr B B Cr Cr B B Cr Cr B B Cr Cr B B Cr Cr B B Cr Cr B B Cr Cr B B Cr Cr B B Cr Cr B B Cr Cr B B Cr Cr B B Cr Cr B B Cr Cr B B Cr Cr B B Cr Cr B B Cr Cr B B Cr Cr B B Cr Cr B B Cr Cr B B Cr Cr B B Cr Cr B B Cr Cr B B Cr Cr B B Cr Cr B", "substrate_atoms": 96, "positions_from_the_learned_potential_A": [[1.92, -10.14, 7.11], [-0.0, -11.25, 8.53], [3.89, -11.25, 8.48], [3.91, -8.99, 10.02], [1.93, -12.38, 10.07], [1.96, -10.11, 11.58], [5.83, -10.13, 11.59], [3.9, -11.25, 13.37], [0.0, -11.25, 13.37], [1.95, -12.37, 15.15], [3.9, -9.0, 15.15], [5.84, -10.12, 16.64], [1.95, -10.12, 16.64], [3.9, -11.25, 18.13], [0.0, -11.25, 18.13], [3.9, -9.0, 19.92], [1.95, -12.37, 19.92], [1.92, -10.12, 21.68], [0.0, -13.47, 21.64], [-0.02, -11.27, 23.28], [3.91, -11.24, 23.2], [3.9, -9.02, 24.75], [1.98, -12.39, 24.73], [1.98, -10.15, 26.3], [-0.03, -6.76, 7.11], [-1.95, -7.87, 8.53], [1.94, -7.87, 8.48], [1.96, -5.62, 10.02], [-0.02, -9.01, 10.07], [0.02, -6.74, 11.58], [3.88, -6.76, 11.59], [1.95, -7.87, 13.37], [-1.95, -7.87, 13.37], [-0.0, -9.0, 15.15], [1.95, -5.62, 15.15], [3.9, -6.75, 16.64], [0.0, -6.75, 16.64], [1.95, -7.87, 18.13], [-1.95, -7.87, 18.13], [1.95, -5.62, 19.92], [0.0, -9.0, 19.92], [-0.02, -6.77, 21.7], [-1.95, -10.12, 21.7], [-1.98, -7.9, 23.29], [1.96, -7.88, 23.27], [1.91, -5.62, 24.78], [-0.01, -9.02, 24.8], [-0.1, -6.75, 26.27], [-1.97, -3.39, 7.11], [-3.9, -4.5, 8.53], [-0.0, -4.5, 8.48], [0.01, -2.24, 10.02], [-1.97, -5.63, 10.07], [-1.93, -3.36, 11.58], [1.93, -3.38, 11.59], [0.0, -4.5, 13.37], [-3.9, -4.5, 13.37], [-1.95, -5.62, 15.15], [-0.0, -2.25, 15.15], [1.95, -3.37, 16.64], [-1.95, -3.37, 16.64], [0.0, -4.5, 18.13], [-3.9, -4.5, 18.13], [0.0, -2.25, 19.92], [-1.95, -5.62, 19.92], [-1.95, -3.4, 21.63], [-3.88, -6.77, 21.66], [-3.92, -4.51, 23.2], [0.01, -4.49, 23.22], [-0.0, -2.22, 24.69], [-1.98, -5.6, 24.73], [-1.98, -3.3, 26.13], [3.87, -13.51, 7.11], [1.95, -14.62, 8.53], [5.84, -14.62, 8.48], [5.86, -12.37, 10.02], [3.87, -15.76, 10.07], [3.91, -13.48, 11.58], [7.77, -13.51, 11.59], [5.84, -14.62, 13.37], [1.95, -14.62, 13.37], [3.9, -15.75, 15.15], [5.84, -12.37, 15.15], [7.79, -13.5, 16.64], [3.9, -13.5, 16.64], [5.84, -14.62, 18.13], [1.95, -14.62, 18.13], [5.84, -12.37, 19.92], [3.9, -15.75, 19.92], [3.89, -13.49, 21.61], [-5.82, -3.36, 21.61], [1.94, -14.62, 23.19], [-1.93, -1.11, 23.14], [5.87, -12.37, 24.65], [3.9, -15.73, 24.65], [4.07, -13.53, 26.22], [-0.0, -11.74, 38.97], [5.56, -10.5, 38.66], [3.6, -8.57, 38.4], [3.42, -10.81, 38.5], [4.38, -10.09, 37.05], [-0.03, -11.71, 36.84], [2.25, -10.36, 36.56], [3.66, -8.62, 36.34], [-1.13, -11.29, 35.09], [4.48, -10.12, 34.93], [2.57, -8.2, 34.54], [2.33, -10.39, 34.38], [3.4, -9.69, 33.14], [-1.06, -11.32, 32.98], [5.47, -10.52, 32.59], [2.64, -8.23, 32.43], [3.69, -7.52, 31.17], [3.48, -9.72, 30.95], [-0.08, -11.74, 30.69], [5.56, -10.55, 30.47], [2.3, -9.27, 29.0], [3.76, -7.57, 29.11], [4.39, -10.13, 28.85], [-0.1, -11.69, 28.55], [4.22, -12.3, 38.97], [3.94, -14.43, 38.66], [1.97, -12.51, 38.4], [1.8, -14.75, 38.5], [2.76, -14.03, 37.05], [4.19, -12.28, 36.84], [0.62, -14.3, 36.56], [2.04, -12.56, 36.34], [3.09, -11.85, 35.09], [2.86, -14.06, 34.93], [0.95, -12.13, 34.54], [0.7, -14.33, 34.38], [1.78, -13.62, 33.14], [3.16, -11.88, 32.98], [3.85, -14.46, 32.59], [1.01, -12.16, 32.43], [2.07, -11.45, 31.18], [1.85, -13.66, 30.97], [4.14, -12.3, 30.68], [3.95, -14.48, 30.48], [0.68, -13.19, 29.01], [2.12, -11.51, 29.13], [2.75, -14.07, 28.91], [4.08, -12.26, 28.56], [2.59, -16.24, 38.97], [0.37, -1.5, 38.66], [6.19, -13.07, 38.4], [-1.78, -1.81, 38.5], [-0.81, -1.09, 37.05], [2.57, -16.21, 36.84], [4.84, -14.86, 36.56], [6.26, -13.12, 36.34], [1.47, -15.79, 35.09], [-0.72, -1.12, 34.93], [5.17, -12.69, 34.54], [4.92, -14.89, 34.38], [6.0, -14.18, 33.14], [1.54, -15.82, 32.98], [0.28, -1.53, 32.59], [5.24, -12.73, 32.43], [6.29, -12.02, 31.17], [6.08, -14.21, 30.96], [2.52, -16.24, 30.69], [0.37, -1.55, 30.46], [4.9, -13.76, 29.01], [6.36, -12.07, 29.1], [-0.8, -1.14, 28.85], [2.5, -16.19, 28.55], [-0.98, -3.3, 38.97], [-1.26, -5.44, 38.66], [-3.22, -3.51, 38.4], [-3.4, -5.75, 38.5], [-2.43, -5.03, 37.05], [-1.0, -3.28, 36.84], [-4.57, -5.3, 36.56], [-3.16, -3.56, 36.34], [-2.1, -2.85, 35.09], [-2.34, -5.06, 34.93], [-4.25, -3.13, 34.54], [-4.49, -5.33, 34.38], [-3.42, -4.62, 33.14], [-2.04, -2.89, 32.98], [-1.34, -5.46, 32.6], [-4.18, -3.17, 32.43], [-3.12, -2.46, 31.18], [-3.34, -4.66, 30.96], [-1.05, -3.3, 30.68], [-1.25, -5.48, 30.48], [-4.5, -4.2, 28.99], [-3.06, -2.5, 29.12], [-2.42, -5.09, 28.86], [-1.08, -3.28, 28.56], [-2.6, -7.24, 38.97], [2.96, -6.0, 38.66], [1.0, -4.07, 38.4], [0.82, -6.31, 38.5], [1.79, -5.59, 37.05], [-2.63, -7.22, 36.84], [-0.35, -5.86, 36.56], [1.06, -4.12, 36.34], [-3.73, -6.79, 35.09], [1.88, -5.62, 34.93], [-0.03, -3.7, 34.54], [-0.27, -5.9, 34.38], [0.8, -5.19, 33.14], [-3.66, -6.82, 32.98], [2.87, -6.03, 32.59], [0.04, -3.73, 32.43], [1.1, -3.02, 31.17], [0.89, -5.22, 30.96], [-2.68, -7.24, 30.69], [2.96, -6.05, 30.46], [-0.27, -4.78, 29.01], [1.18, -3.07, 29.11], [1.81, -5.64, 28.83], [-2.69, -7.2, 28.55], [1.62, -7.8, 38.97], [1.34, -9.93, 38.66], [-0.62, -8.01, 38.4], [-0.8, -10.25, 38.5], [0.16, -9.53, 37.05], [1.59, -7.78, 36.84], [-1.97, -9.8, 36.56], [-0.56, -8.06, 36.34], [0.49, -7.35, 35.09], [0.26, -9.56, 34.93], [-1.65, -7.63, 34.54], [-1.89, -9.83, 34.38], [-0.82, -9.12, 33.14], [0.56, -7.39, 32.98], [1.25, -9.96, 32.59], [-1.59, -7.67, 32.43], [-0.53, -6.96, 31.19], [-0.75, -9.16, 30.97], [1.54, -7.8, 30.68], [1.34, -9.98, 30.47], [-1.91, -8.7, 29.0], [-0.47, -7.01, 29.15], [0.16, -9.57, 28.86], [1.5, -7.77, 28.53]], "relaxed_positions_A": [[1.92, -10.14, 7.11], [-0.0, -11.25, 8.53], [3.89, -11.25, 8.48], [3.91, -8.99, 10.02], [1.93, -12.38, 10.07], [1.96, -10.11, 11.58], [5.83, -10.13, 11.59], [3.9, -11.25, 13.37], [0.0, -11.25, 13.37], [1.95, -12.37, 15.15], [3.9, -9.0, 15.15], [5.84, -10.12, 16.64], [1.95, -10.12, 16.64], [3.9, -11.25, 18.13], [0.0, -11.25, 18.13], [3.9, -9.0, 19.92], [1.95, -12.37, 19.92], [1.93, -10.11, 21.74], [0.01, -13.47, 21.7], [-0.01, -11.26, 23.27], [3.92, -11.23, 23.2], [3.91, -9.02, 24.72], [1.98, -12.39, 24.69], [2.0, -10.14, 26.23], [-0.03, -6.76, 7.11], [-1.95, -7.87, 8.53], [1.94, -7.87, 8.48], [1.96, -5.62, 10.02], [-0.02, -9.01, 10.07], [0.02, -6.74, 11.58], [3.88, -6.76, 11.59], [1.95, -7.87, 13.37], [-1.95, -7.87, 13.37], [0.0, -9.0, 15.15], [1.95, -5.62, 15.15], [3.9, -6.75, 16.64], [0.0, -6.75, 16.64], [1.95, -7.87, 18.13], [-1.95, -7.87, 18.13], [1.95, -5.62, 19.92], [0.0, -9.0, 19.92], [-0.01, -6.77, 21.76], [-1.94, -10.12, 21.76], [-1.97, -7.89, 23.28], [1.97, -7.87, 23.26], [1.93, -5.62, 24.75], [0.0, -9.01, 24.76], [-0.06, -6.73, 26.2], [-1.97, -3.39, 7.11], [-3.9, -4.5, 8.53], [-0.0, -4.5, 8.48], [0.01, -2.24, 10.02], [-1.97, -5.63, 10.07], [-1.93, -3.36, 11.58], [1.93, -3.38, 11.59], [0.0, -4.5, 13.37], [-3.9, -4.5, 13.37], [-1.95, -5.62, 15.15], [0.0, -2.25, 15.15], [1.95, -3.37, 16.64], [-1.95, -3.37, 16.64], [0.0, -4.5, 18.13], [-3.9, -4.5, 18.13], [0.0, -2.25, 19.92], [-1.95, -5.62, 19.92], [-1.94, -3.39, 21.69], [-3.87, -6.76, 21.72], [-3.91, -4.5, 23.2], [0.02, -4.49, 23.22], [0.0, -2.22, 24.65], [-1.97, -5.6, 24.71], [-1.96, -3.31, 26.08], [3.87, -13.51, 7.11], [1.95, -14.62, 8.53], [5.84, -14.62, 8.48], [5.86, -12.37, 10.02], [3.87, -15.76, 10.07], [3.91, -13.48, 11.58], [7.77, -13.51, 11.59], [5.84, -14.62, 13.37], [1.95, -14.62, 13.37], [3.9, -15.75, 15.15], [5.84, -12.37, 15.15], [7.79, -13.5, 16.64], [3.9, -13.5, 16.64], [5.84, -14.62, 18.13], [1.95, -14.62, 18.13], [5.84, -12.37, 19.92], [3.9, -15.75, 19.92], [3.89, -13.48, 21.68], [-5.82, -3.36, 21.67], [1.94, -14.61, 23.19], [-1.92, -1.1, 23.15], [5.88, -12.37, 24.63], [3.9, -15.73, 24.63], [4.03, -13.5, 26.12], [-0.01, -11.74, 38.96], [5.55, -10.5, 38.64], [3.59, -8.57, 38.39], [3.41, -10.81, 38.49], [4.38, -10.09, 37.03], [-0.04, -11.72, 36.83], [2.24, -10.36, 36.55], [3.65, -8.62, 36.33], [-1.14, -11.29, 35.08], [4.47, -10.12, 34.92], [2.56, -8.2, 34.53], [2.32, -10.4, 34.37], [3.39, -9.69, 33.13], [-1.07, -11.32, 32.96], [5.48, -10.52, 32.56], [2.63, -8.22, 32.41], [3.7, -7.52, 31.15], [3.46, -9.71, 30.93], [-0.09, -11.74, 30.66], [5.55, -10.55, 30.43], [2.3, -9.28, 28.96], [3.73, -7.58, 29.07], [4.38, -10.13, 28.83], [-0.1, -11.71, 28.51], [4.21, -12.3, 38.96], [3.93, -14.43, 38.64], [1.97, -12.51, 38.39], [1.79, -14.75, 38.49], [2.75, -14.03, 37.03], [4.18, -12.28, 36.83], [0.62, -14.3, 36.55], [2.03, -12.56, 36.33], [3.08, -11.85, 35.08], [2.85, -14.06, 34.92], [0.94, -12.13, 34.53], [0.7, -14.33, 34.37], [1.77, -13.62, 33.13], [3.15, -11.89, 32.96], [3.86, -14.46, 32.56], [1.01, -12.16, 32.41], [2.07, -11.45, 31.15], [1.84, -13.65, 30.94], [4.13, -12.31, 30.66], [3.94, -14.49, 30.44], [0.68, -13.21, 28.96], [2.1, -11.52, 29.09], [2.74, -14.07, 28.87], [4.09, -12.27, 28.54], [2.59, -16.24, 38.96], [0.36, -1.5, 38.64], [6.19, -13.07, 38.39], [-1.78, -1.82, 38.49], [-0.82, -1.1, 37.03], [2.56, -16.21, 36.83], [4.84, -14.86, 36.55], [6.25, -13.12, 36.33], [1.46, -15.79, 35.08], [-0.72, -1.12, 34.92], [5.16, -12.7, 34.53], [4.92, -14.89, 34.37], [5.99, -14.19, 33.13], [1.53, -15.82, 32.96], [0.29, -1.53, 32.55], [5.23, -12.72, 32.41], [6.29, -12.02, 31.15], [6.06, -14.21, 30.93], [2.51, -16.25, 30.66], [0.36, -1.56, 30.43], [4.9, -13.77, 28.96], [6.33, -12.08, 29.07], [-0.81, -1.14, 28.83], [2.49, -16.21, 28.52], [-0.99, -3.31, 38.96], [-1.26, -5.44, 38.64], [-3.23, -3.51, 38.39], [-3.41, -5.75, 38.49], [-2.44, -5.03, 37.03], [-1.01, -3.28, 36.83], [-4.58, -5.3, 36.55], [-3.17, -3.56, 36.33], [-2.11, -2.86, 35.08], [-2.35, -5.06, 34.92], [-4.26, -3.14, 34.53], [-4.5, -5.33, 34.37], [-3.42, -4.63, 33.13], [-2.04, -2.89, 32.96], [-1.34, -5.46, 32.56], [-4.18, -3.16, 32.41], [-3.12, -2.46, 31.15], [-3.36, -4.65, 30.93], [-1.06, -3.31, 30.66], [-1.26, -5.49, 30.44], [-4.51, -4.21, 28.96], [-3.1, -2.52, 29.09], [-2.44, -5.09, 28.84], [-1.09, -3.29, 28.55], [-2.61, -7.24, 38.96], [2.96, -6.0, 38.64], [0.99, -4.07, 38.39], [0.81, -6.31, 38.49], [1.78, -5.59, 37.03], [-2.64, -7.22, 36.83], [-0.36, -5.86, 36.55], [1.05, -4.12, 36.33], [-3.73, -6.79, 35.08], [1.87, -5.62, 34.92], [-0.04, -3.7, 34.53], [-0.28, -5.9, 34.37], [0.8, -5.19, 33.13], [-3.67, -6.82, 32.96], [2.88, -6.03, 32.55], [0.04, -3.72, 32.41], [1.1, -3.02, 31.15], [0.87, -5.21, 30.93], [-2.69, -7.25, 30.66], [2.96, -6.06, 30.43], [-0.28, -4.79, 28.96], [1.14, -3.08, 29.07], [1.79, -5.64, 28.82], [-2.7, -7.22, 28.52], [1.61, -7.8, 38.96], [1.33, -9.94, 38.64], [-0.63, -8.01, 38.39], [-0.81, -10.25, 38.49], [0.15, -9.53, 37.03], [1.59, -7.78, 36.83], [-1.98, -9.8, 36.55], [-0.57, -8.06, 36.33], [0.49, -7.35, 35.08], [0.25, -9.56, 34.92], [-1.66, -7.63, 34.53], [-1.9, -9.83, 34.37], [-0.83, -9.12, 33.13], [0.55, -7.39, 32.96], [1.26, -9.96, 32.56], [-1.59, -7.66, 32.41], [-0.52, -6.96, 31.16], [-0.76, -9.15, 30.93], [1.54, -7.81, 30.65], [1.33, -9.99, 30.43], [-1.91, -8.71, 28.97], [-0.49, -7.02, 29.12], [0.15, -9.57, 28.84], [1.5, -7.78, 28.52]], "largest_force_eV_per_A": 0.022}, "notes_on_the_results": {"warnings": ["NaTmS₂'s bare levels, and so the dipole, are those of its partly filled plane, and may be far from a real surface's. So may the line-up, where the crystals hardly bond."]}, "run_times": ["structure search with the learned potential PET-MAD and D3 (240 atoms): 279 s on 16 vCPUs (AMD EPYC).", "r²SCAN+rVV10 potentials and edges of a bulk crystal in our DFT code (4 atoms): 8 s on 16 vCPUs (Intel Xeon).", "HSE06 band edges of a bulk crystal in our DFT code (4 atoms): 19 s on 16 vCPUs (AMD EPYC).", "r²SCAN+rVV10 relaxation of a slab in our DFT code, 3 runs (96 to 240 atoms): 215 to 1,528 s each on 16 vCPUs (Intel Xeon).", "r²SCAN+rVV10 single point of a slab in our DFT code (240 atoms): 601 s on 60 vCPUs (Intel Xeon).", "r²SCAN+rVV10 single point of a slab in our DFT code, 2 runs (96 to 144 atoms): 93 to 385 s each on 16 vCPUs (Intel Xeon).", "r²SCAN+rVV10 single point of a slab in our DFT code, with no result as it stopped with an error, 2 runs: 713 to 839 s each on 16 vCPUs (Intel Xeon)."]}